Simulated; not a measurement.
{"formula": "La3Cu9In2", "space_group": "Immm", "property": "Bader charges", "method": {"name": "r²SCAN, with Bader's analysis of the density", "program": "our DFT code", "known_error": "In our tests on over 100 crystals, our DFT code's and VASP's mean charges of an element differed by 0.01 e in the median, and by about 0.3 e at most, in perchlorates, where our DFT code's match a calculation with all the electrons."}, "notes": ["Sites are numbered by element in the order of the structure's list, and are given only where an element's atoms differ by 0.05 e or more.", "A Bader charge is not an oxidation state: in a salt it's usually smaller, and in an alloy it also counts how the atoms share the space.", "Our own script averages the atoms' charges, and gives any maximum of the density on a bond between two like atoms of a non-metal or metalloid to those atoms.", "Electrons between the atoms, as in an electride, count as an atom's unless the density has a maximum there."], "structure": {"cell": {"a": 4.356, "b": 8.742, "c": 13.487}, "sites": [["La", "2a", 0, 0, 0], ["La", "4i", 0, 0, 0.2866], ["Cu", "2d", 0.5, 0, 0.5], ["Cu", "8l", 0, 0.2885, 0.1348], ["Cu", "8l", 0, 0.3528, 0.3331], ["In", "4h", 0, 0.1882, 0.5]], "relaxed_in": "r²SCAN", "starting_structure": "a guess, made by putting other elements into a known structure and scaling its cell"}, "values": {"mean_charges_e": {"La": 1.43, "Cu": -0.48, "In": -0.01}, "charges_of_unlike_sites_e": {"La1": 1.49, "La2": 1.41, "Cu1": -0.36, "Cu2": -0.45, "Cu3": -0.53}, "mean_basin_volumes_Å3": {"La": 21.6, "Cu": 16.8, "In": 20.5}}, "ground_state": {"method": "r²SCAN", "program": "our DFT code", "energy_above_hull_meV_per_atom": 71, "magnetic_order": "none"}, "run_times": {"this_property": ["Our DFT code, r²SCAN single point with Bader charges (14 atoms, 400 k-points): 16 s on 16 vCPUs (AMD EPYC)."]}}